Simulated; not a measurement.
{"material": "P6₃mc ZnO(11-20) on P6₃mc InN(10-10)", "family": "junctions of semiconductors and insulators", "design": {"substrate": "InN", "film": "ZnO", "fit": 1}, "method": "One abrupt interface between two stoichiometric slabs in vacuum, at 0 K, with the film strained to the substrate. Indices are on the axes of each space group's standard setting. Each crystal was relaxed beforehand in r²SCAN+rVV10 in VASP. The learned potential PET-MAD ranked its faces and endings, and with D3 chose the arrangement, and but for magnetic metals and some other magnets set the film's thinning and inner displacements and each slab's far face, which DFT holds as they are. r²SCAN+rVV10 in our DFT code (PAW, 480 eV, dipole correction) relaxed up to 6 Å on each side of the interface, and the same atoms of each slab alone, for up to three pairs of endings. The values are those of the pair with the highest work of separation less the cost of its two cuts, which is the potential's less what the bare slabs gain in DFT. Band edges are those of the unstrained bulk crystals in HSE06, plus any spin–orbit shift from r²SCAN in VASP, lined up by the atoms' potentials in each slab's middle, and followed to the interface along any field there.", "check_against_measurements": {"summary": "The valence offsets were compared with published measurements on 103 pairs, whatever face was measured, and the conduction offsets on 40, many of them derived from measured gaps. They were 0.91 and 0.93 eV off (root mean square). Half of the valence offsets were within 0.38 eV, but 19 missed by over 1 eV, and the worst by 3.9 eV. Sorted afterwards, those with a face that is said to be made neutral by a partly filled plane, or with a warning of a field, did no better than predicting no change, and those with a gap of over 6 eV were about 1.2 eV off. The work and the dipole are unchecked. About a fifth of the library was added after this comparison: most of its magnets, ordered alloys and semimetals, every crystal of over 24 atoms, and those with Pr, Nd or a noble gas.", "properties": {"valence offset": {"bar": "missed, with a mean error in a change of 0.92 eV, against a bar of 0.35 and 1.76 for predicting no change", "least_change_taken_as_resolved": "0.95 eV"}, "conduction offset": {"bar": "missed, with a mean error in a change of 0.70 eV, against a bar of 0.35 and 1.42 for predicting no change", "least_change_taken_as_resolved": "0.95 eV"}}}, "warnings": ["Nothing tests how far the two crystals would react in time, or whether this interface could be grown. Other faces, endings or oxygen contents can give very different values."], "caution": "Some of these results are doubtful; see the notes after them.", "substrate": {"formula": "InN", "space_group": "P6_3mc", "lattice_lengths_A": [3.54, 3.54, 5.723], "face": "(10-10)", "cells_in_the_ending": 1, "outer_planes_before_relaxing": "InN, InN at 1.0 Å", "on_the_relaxed_bare_face": "each element's outermost atom lies at a depth of 0.0 Å for N and 0.3 Å for In", "hse06_gap_eV": 0.68, "r2scan_rvv10_gap_without_spin_orbit_coupling_eV": 0.04, "spin_orbit_coupling_included": true, "bare_ionisation_energy_eV": 5.9, "bare_electron_affinity_eV": 5.21}, "film": {"formula": "ZnO", "space_group": "P6_3mc", "lattice_lengths_A": [3.232, 3.232, 5.202], "face": "(11-20)", "cells_in_the_ending": 1, "outer_planes_before_relaxing": "Zn₂O₂, Zn₂O₂ at 1.6 Å", "on_the_relaxed_bare_face": "each element's outermost atom lies at a depth of 0.0 Å for O and 0.2 Å for Zn", "note": "The lattice lengths are the unstrained crystal's, and the bare levels the strained film's.", "hse06_gap_eV": 2.52, "r2scan_rvv10_gap_without_spin_orbit_coupling_eV": 1.19, "spin_orbit_coupling_included": true, "bare_ionisation_energy_eV": 7.16, "bare_electron_affinity_eV": 4.64}, "fit": "2 cells of ZnO(11-20) on 3 of InN(10-10), with [1-100] along [0001], in 60.8 Å² and 208 atoms; the film is strained by +2.2% and +2.1% in the plane and −2.2% along its normal", "values": {"valence_offset_eV": -0.95, "conduction_offset_eV": 0.89, "work_of_separation_J_per_m2": 1.47, "shortest_distance_across_A": 1.97, "interface_dipole_eV": 0.31, "alignment": "straddling (type I), with the lower conduction edge in InN and the higher valence edge in InN"}, "standard_errors": {}, "definitions": {"valence_offset_eV": "The film's valence edge less the substrate's.", "conduction_offset_eV": "The film's conduction edge less the substrate's.", "work_of_separation_J_per_m2": "The energy to part the interface into two relaxed slabs, with the film still strained.", "shortest_distance_across_A": "The shortest distance between an atom of the substrate and one of the film.", "interface_dipole_eV": "How far joining raises the film's levels against the substrate's, from where a common vacuum level puts them."}, "search": ["the learned potential PET-MAD, with D3's dispersion, relaxed 32 placings, and has a work of separation of 1.38 J/m² for this one", "InN ends, before relaxing and in one cell of its face, in InN, InN at 1.0 Å", "ZnO ends, before relaxing and in one cell of its face, in Zn₂O₂, Zn₂O₂ at 1.6 Å"], "other_endings": [], "bonding": "shortest distance across 1.97 Å (Zn–N, the film's atom first); contacts within 1.17 times their covalent radii and 0.7 Å of both atoms' shortest: Zn–N 3.3 per nm² at 1.97–2.01 Å, O–In 3.3 per nm² at 2.13–2.21 Å, Zn–In 1.6 per nm² at 2.88 Å", "structure": {"cell_A": [[0.0, 5.723, 0.0], [-10.621, 0.0, 0.0], [0.0, 0.0, 60.48]], "symbols": "In N In N In N In N In N In N In N In N In N In N In N In N In N In N In N In N In N In N In N In N In N In N In N In N In N In N In N In N In N In N In N In N In N In N In N In N In N In N In N In N In N In N In N In N In N In N In N In N Zn Zn O O Zn Zn O O Zn Zn O O Zn Zn O O Zn Zn O O Zn Zn O O Zn Zn O O Zn Zn O O Zn Zn O O Zn Zn O O Zn Zn O O Zn Zn O O Zn Zn O O Zn Zn O O Zn Zn O O Zn Zn O O Zn Zn O O Zn Zn O O Zn Zn O O Zn Zn O O Zn Zn O O Zn Zn O O Zn Zn O O Zn Zn O O Zn Zn O O Zn Zn O O Zn Zn O O Zn Zn O O", "substrate_atoms": 96, "positions_from_the_learned_potential_A": [[-5.31, 5.55, 8.11], [-5.31, 3.54, 7.82], [-7.08, 2.88, 8.75], [-7.08, 0.72, 8.83], [-3.54, 5.71, 10.93], [-3.54, 3.56, 10.86], [-5.31, 2.89, 11.88], [-5.31, 0.71, 11.89], [-5.31, 0.01, 13.94], [-5.31, 3.57, 13.94], [-7.08, 2.87, 14.96], [-7.08, 0.7, 14.96], [-3.54, 0.01, 17.0], [-3.54, 3.57, 17.0], [-5.31, 2.87, 18.03], [-5.31, 0.7, 18.03], [-5.31, 0.01, 20.07], [-5.31, 3.57, 20.07], [-7.08, 2.87, 21.09], [-7.08, 0.7, 21.09], [-3.54, 0.01, 23.14], [-3.54, 3.57, 23.14], [-5.31, 2.87, 24.16], [-5.31, 0.7, 24.16], [-5.31, 0.02, 26.18], [-5.32, 3.58, 26.18], [-7.13, 2.87, 27.1], [-7.1, 0.72, 27.12], [-3.55, 0.08, 29.16], [-3.52, 3.65, 29.12], [-5.33, 2.82, 29.81], [-5.3, 0.8, 30.04], [-1.77, 5.55, 8.11], [-1.77, 3.54, 7.82], [-3.54, 2.88, 8.75], [-3.54, 0.72, 8.83], [-0.0, 5.71, 10.93], [-0.0, 3.56, 10.86], [-1.77, 2.89, 11.88], [-1.77, 0.71, 11.89], [-1.77, 0.01, 13.94], [-1.77, 3.57, 13.94], [-3.54, 2.87, 14.96], [-3.54, 0.7, 14.96], [-0.0, 0.01, 17.0], [-0.0, 3.57, 17.0], [-1.77, 2.87, 18.03], [-1.77, 0.7, 18.03], [-1.77, 0.01, 20.07], [-1.77, 3.57, 20.07], [-3.54, 2.87, 21.09], [-3.54, 0.7, 21.09], [-0.0, 0.01, 23.14], [-0.0, 3.57, 23.14], [-1.77, 2.87, 24.16], [-1.77, 0.7, 24.16], [-1.69, 0.03, 26.23], [-1.7, 3.58, 26.2], [-3.5, 2.88, 27.1], [-3.51, 0.73, 27.11], [-10.59, 5.71, 29.64], [-0.02, 3.53, 29.48], [-1.92, 2.84, 30.29], [-1.9, 0.73, 30.31], [-8.85, 5.55, 8.11], [-8.85, 3.54, 7.82], [-0.0, 2.88, 8.75], [-0.0, 0.72, 8.83], [-7.08, 5.71, 10.93], [-7.08, 3.56, 10.86], [-8.85, 2.89, 11.88], [-8.85, 0.71, 11.89], [-8.85, 0.01, 13.94], [-8.85, 3.57, 13.94], [-10.62, 2.87, 14.96], [-10.62, 0.7, 14.96], [-7.08, 0.01, 17.0], [-7.08, 3.57, 17.0], [-8.85, 2.87, 18.03], [-8.85, 0.7, 18.03], [-8.85, 0.01, 20.07], [-8.85, 3.57, 20.07], [-10.62, 2.87, 21.09], [-10.62, 0.7, 21.09], [-7.08, 0.01, 23.14], [-7.08, 3.57, 23.14], [-8.85, 2.87, 24.16], [-8.85, 0.7, 24.16], [-8.92, 0.02, 26.23], [-8.93, 3.57, 26.21], [-0.01, 2.85, 27.35], [-10.61, 0.67, 27.43], [-7.05, 0.04, 29.16], [-7.14, 3.61, 29.14], [-8.76, 2.74, 30.25], [-8.67, 0.63, 30.41], [-7.49, 2.34, 52.42], [-10.14, 0.92, 52.42], [-0.35, 2.58, 52.66], [-8.31, 0.68, 52.66], [-7.62, 5.39, 51.16], [-10.28, 3.6, 51.16], [-0.33, 5.44, 51.11], [-8.29, 3.54, 51.11], [-7.62, 2.55, 49.51], [-10.27, 0.71, 49.51], [-0.32, 2.57, 49.54], [-8.28, 0.69, 49.54], [-7.63, 5.43, 47.96], [-10.29, 3.55, 47.96], [-0.33, 5.42, 47.96], [-8.29, 3.56, 47.96], [-7.63, 2.57, 46.38], [-10.29, 0.69, 46.38], [-0.33, 2.56, 46.38], [-8.29, 0.7, 46.38], [-7.63, 5.43, 44.8], [-10.29, 3.55, 44.8], [-0.33, 5.42, 44.8], [-8.29, 3.56, 44.8], [-7.63, 2.57, 43.22], [-10.29, 0.69, 43.22], [-0.33, 2.56, 43.22], [-8.29, 0.7, 43.22], [-7.63, 5.43, 41.64], [-10.29, 3.55, 41.64], [-0.33, 5.42, 41.64], [-8.29, 3.56, 41.64], [-7.63, 2.57, 40.06], [-10.29, 0.69, 40.06], [-0.33, 2.56, 40.06], [-8.29, 0.7, 40.06], [-7.63, 5.43, 38.48], [-10.29, 3.55, 38.48], [-0.33, 5.42, 38.48], [-8.29, 3.56, 38.48], [-7.63, 2.56, 36.9], [-10.27, 0.68, 36.92], [-0.34, 2.53, 36.94], [-8.28, 0.7, 36.89], [-7.58, 5.45, 35.29], [-10.25, 3.56, 35.46], [-0.33, 5.4, 35.36], [-8.27, 3.58, 35.29], [-7.54, 2.61, 33.69], [-10.22, 0.7, 33.81], [-0.38, 2.5, 33.89], [-8.26, 0.77, 33.76], [-7.81, 5.55, 32.04], [-10.25, 3.73, 32.71], [-0.24, 5.41, 32.3], [-8.42, 3.56, 32.19], [-2.17, 2.34, 52.42], [-4.83, 0.92, 52.42], [-5.66, 2.58, 52.66], [-3.0, 0.68, 52.66], [-2.31, 5.39, 51.16], [-4.97, 3.6, 51.16], [-5.64, 5.44, 51.11], [-2.98, 3.54, 51.11], [-2.31, 2.55, 49.51], [-4.96, 0.71, 49.51], [-5.63, 2.57, 49.54], [-2.97, 0.69, 49.54], [-2.32, 5.43, 47.96], [-4.98, 3.55, 47.96], [-5.64, 5.42, 47.96], [-2.98, 3.56, 47.96], [-2.32, 2.57, 46.38], [-4.98, 0.69, 46.38], [-5.64, 2.56, 46.38], [-2.98, 0.7, 46.38], [-2.32, 5.43, 44.8], [-4.98, 3.55, 44.8], [-5.64, 5.42, 44.8], [-2.98, 3.56, 44.8], [-2.32, 2.57, 43.22], [-4.98, 0.69, 43.22], [-5.64, 2.56, 43.22], [-2.98, 0.7, 43.22], [-2.32, 5.43, 41.64], [-4.98, 3.55, 41.64], [-5.64, 5.42, 41.64], [-2.98, 3.56, 41.64], [-2.32, 2.57, 40.06], [-4.98, 0.69, 40.06], [-5.64, 2.56, 40.06], [-2.98, 0.7, 40.06], [-2.32, 5.43, 38.48], [-4.98, 3.55, 38.48], [-5.64, 5.42, 38.48], [-2.98, 3.56, 38.48], [-2.33, 2.56, 36.91], [-4.96, 0.69, 36.91], [-5.64, 2.55, 36.92], [-2.97, 0.7, 36.88], [-2.33, 5.43, 35.29], [-4.99, 3.55, 35.37], [-5.6, 5.41, 35.37], [-3.0, 3.56, 35.32], [-2.36, 2.52, 33.78], [-5.04, 0.62, 33.66], [-5.56, 2.5, 33.75], [-3.02, 0.67, 33.68], [-2.16, 5.64, 32.08], [-4.72, 3.77, 32.49], [-5.97, 5.12, 32.51], [-2.83, 3.62, 32.15]], "relaxed_positions_A": [[-5.31, 5.55, 8.11], [-5.31, 3.54, 7.82], [-7.08, 2.88, 8.75], [-7.08, 0.72, 8.83], [-3.54, 5.71, 10.93], [-3.54, 3.56, 10.86], [-5.31, 2.89, 11.88], [-5.31, 0.71, 11.89], [-5.31, 0.01, 13.94], [-5.31, 3.57, 13.94], [-7.08, 2.87, 14.96], [-7.08, 0.7, 14.96], [-3.54, 0.01, 17.0], [-3.54, 3.57, 17.0], [-5.31, 2.87, 18.03], [-5.31, 0.7, 18.03], [-5.31, 0.01, 20.07], [-5.31, 3.57, 20.07], [-7.08, 2.87, 21.09], [-7.08, 0.7, 21.09], [-3.54, 0.01, 23.14], [-3.54, 3.57, 23.14], [-5.31, 2.87, 24.16], [-5.31, 0.7, 24.16], [-5.31, 0.02, 26.18], [-5.32, 3.58, 26.18], [-7.12, 2.87, 27.1], [-7.11, 0.72, 27.11], [-3.55, 0.07, 29.16], [-3.52, 3.64, 29.13], [-5.33, 2.82, 29.84], [-5.3, 0.8, 30.03], [-1.77, 5.55, 8.11], [-1.77, 3.54, 7.82], [-3.54, 2.88, 8.75], [-3.54, 0.72, 8.83], [-0.0, 5.71, 10.93], [-0.0, 3.56, 10.86], [-1.77, 2.89, 11.88], [-1.77, 0.71, 11.89], [-1.77, 0.01, 13.94], [-1.77, 3.57, 13.94], [-3.54, 2.87, 14.96], [-3.54, 0.7, 14.96], [0.0, 0.01, 17.0], [0.0, 3.57, 17.0], [-1.77, 2.87, 18.03], [-1.77, 0.7, 18.03], [-1.77, 0.01, 20.07], [-1.77, 3.57, 20.07], [-3.54, 2.87, 21.09], [-3.54, 0.7, 21.09], [0.0, 0.01, 23.14], [0.0, 3.57, 23.14], [-1.77, 2.87, 24.16], [-1.77, 0.7, 24.16], [-1.69, 0.03, 26.23], [-1.7, 3.58, 26.21], [-3.51, 2.88, 27.1], [-3.51, 0.73, 27.11], [-10.59, 5.72, 29.65], [-0.02, 3.53, 29.49], [-1.92, 2.84, 30.3], [-1.89, 0.73, 30.31], [-8.85, 5.55, 8.11], [-8.85, 3.54, 7.82], [0.0, 2.88, 8.75], [-0.0, 0.72, 8.83], [-7.08, 5.71, 10.93], [-7.08, 3.56, 10.86], [-8.85, 2.89, 11.88], [-8.85, 0.71, 11.89], [-8.85, 0.01, 13.94], [-8.85, 3.57, 13.94], [-10.62, 2.87, 14.96], [-10.62, 0.7, 14.96], [-7.08, 0.01, 17.0], [-7.08, 3.57, 17.0], [-8.85, 2.87, 18.03], [-8.85, 0.7, 18.03], [-8.85, 0.01, 20.07], [-8.85, 3.57, 20.07], [-10.62, 2.87, 21.09], [-10.62, 0.7, 21.09], [-7.08, 0.01, 23.14], [-7.08, 3.57, 23.14], [-8.85, 2.87, 24.16], [-8.85, 0.7, 24.16], [-8.92, 0.02, 26.22], [-8.93, 3.57, 26.21], [-0.01, 2.85, 27.36], [-10.61, 0.67, 27.43], [-7.05, 0.04, 29.16], [-7.14, 3.61, 29.14], [-8.75, 2.74, 30.25], [-8.67, 0.63, 30.41], [-7.48, 2.34, 52.42], [-10.13, 0.92, 52.42], [-0.34, 2.58, 52.67], [-8.3, 0.68, 52.67], [-7.62, 5.39, 51.17], [-10.27, 3.59, 51.17], [-0.32, 5.44, 51.12], [-8.28, 3.54, 51.12], [-7.61, 2.55, 49.51], [-10.27, 0.71, 49.51], [-0.31, 2.57, 49.55], [-8.27, 0.69, 49.54], [-7.63, 5.43, 47.96], [-10.28, 3.55, 47.96], [-0.32, 5.42, 47.96], [-8.28, 3.56, 47.96], [-7.63, 2.57, 46.38], [-10.28, 0.69, 46.38], [-0.32, 2.56, 46.38], [-8.28, 0.7, 46.38], [-7.63, 5.43, 44.8], [-10.28, 3.55, 44.8], [-0.32, 5.42, 44.8], [-8.28, 3.56, 44.8], [-7.63, 2.57, 43.22], [-10.28, 0.69, 43.22], [-0.32, 2.56, 43.22], [-8.28, 0.7, 43.22], [-7.63, 5.43, 41.64], [-10.28, 3.55, 41.65], [-0.32, 5.42, 41.64], [-8.28, 3.56, 41.64], [-7.63, 2.57, 40.06], [-10.28, 0.69, 40.07], [-0.32, 2.56, 40.06], [-8.28, 0.7, 40.06], [-7.63, 5.43, 38.48], [-10.28, 3.55, 38.49], [-0.32, 5.42, 38.48], [-8.28, 3.56, 38.48], [-7.63, 2.56, 36.89], [-10.26, 0.68, 36.92], [-0.33, 2.53, 36.95], [-8.28, 0.69, 36.9], [-7.58, 5.45, 35.29], [-10.25, 3.56, 35.45], [-0.33, 5.39, 35.36], [-8.27, 3.57, 35.3], [-7.54, 2.61, 33.69], [-10.22, 0.7, 33.81], [-0.39, 2.49, 33.9], [-8.26, 0.77, 33.76], [-7.81, 5.55, 32.04], [-10.25, 3.72, 32.69], [-0.26, 5.4, 32.31], [-8.42, 3.55, 32.19], [-2.17, 2.34, 52.42], [-4.82, 0.92, 52.42], [-5.65, 2.58, 52.67], [-2.99, 0.68, 52.67], [-2.3, 5.39, 51.17], [-4.96, 3.59, 51.17], [-5.63, 5.44, 51.12], [-2.97, 3.54, 51.12], [-2.3, 2.55, 49.51], [-4.96, 0.71, 49.51], [-5.62, 2.57, 49.55], [-2.96, 0.69, 49.54], [-2.32, 5.43, 47.96], [-4.97, 3.55, 47.96], [-5.63, 5.42, 47.96], [-2.97, 3.56, 47.96], [-2.32, 2.57, 46.38], [-4.97, 0.69, 46.38], [-5.63, 2.56, 46.38], [-2.97, 0.7, 46.38], [-2.32, 5.43, 44.8], [-4.97, 3.55, 44.8], [-5.63, 5.42, 44.8], [-2.97, 3.56, 44.8], [-2.32, 2.57, 43.22], [-4.97, 0.69, 43.22], [-5.63, 2.56, 43.22], [-2.97, 0.7, 43.22], [-2.32, 5.43, 41.64], [-4.97, 3.55, 41.65], [-5.63, 5.42, 41.64], [-2.97, 3.56, 41.64], [-2.32, 2.57, 40.06], [-4.97, 0.69, 40.07], [-5.63, 2.56, 40.06], [-2.97, 0.7, 40.06], [-2.32, 5.43, 38.48], [-4.97, 3.55, 38.49], [-5.63, 5.42, 38.48], [-2.97, 3.56, 38.48], [-2.32, 2.56, 36.91], [-4.95, 0.69, 36.91], [-5.64, 2.54, 36.93], [-2.96, 0.69, 36.89], [-2.32, 5.42, 35.29], [-4.99, 3.55, 35.38], [-5.6, 5.41, 35.38], [-3.0, 3.56, 35.32], [-2.36, 2.52, 33.78], [-5.04, 0.62, 33.67], [-5.56, 2.51, 33.75], [-3.03, 0.67, 33.69], [-2.18, 5.64, 32.08], [-4.72, 3.76, 32.49], [-5.96, 5.13, 32.49], [-2.83, 3.62, 32.15]], "largest_force_eV_per_A": 0.035}, "notes_on_the_results": {"warnings": ["r²SCAN all but closes InN's gap, so its edges are less sure."]}, "run_times": ["structure search with the learned potential PET-MAD and D3 (208 atoms): 432 s on 16 vCPUs (AMD EPYC).", "r²SCAN+rVV10 potentials and edges of a bulk crystal in our DFT code, 2 runs (4 atoms): 4 s each on 16 vCPUs (AMD EPYC).", "HSE06 band edges of a bulk crystal in our DFT code, 2 runs (4 atoms): 6 to 13 s each on 16 vCPUs (AMD EPYC, Intel Xeon).", "r²SCAN+rVV10 relaxation of a slab in our DFT code, 3 runs (96 to 208 atoms): 61 to 434 s each on 16 vCPUs (AMD EPYC, Intel Xeon).", "r²SCAN+rVV10 single point of a slab in our DFT code, 3 runs (96 to 208 atoms): 37 to 224 s each on 16 vCPUs (AMD EPYC)."]}